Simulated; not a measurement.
{"material": "Pm-3m MgAu(111) on P6₃/mmc BN(0001)", "family": "metals on semiconductors and insulators", "design": {"substrate": "BN", "film": "MgAu", "fit": 1}, "method": "One abrupt interface between two stoichiometric slabs in vacuum, at 0 K, with the film strained to the substrate. Indices are on the axes of each space group's standard setting. Each crystal was relaxed beforehand in r²SCAN+rVV10 in VASP. The learned potential PET-MAD ranked its faces and endings, and with D3 chose the arrangement, and but for magnetic metals and some other magnets set the film's thinning and inner displacements and each slab's far face, which DFT holds as they are. r²SCAN+rVV10 in our DFT code (PAW, 480 eV, dipole correction) relaxed up to 6 Å on each side of the interface, and the same atoms of each slab alone, for up to three pairs of endings. The values are those of the pair with the highest work of separation less the cost of its two cuts, which is the potential's less what the bare slabs gain in DFT. Band edges are those of the unstrained bulk crystals in HSE06, plus any spin–orbit shift from r²SCAN in VASP, lined up by the atoms' potentials in each slab's middle, and followed to the interface along any field there.", "check_against_measurements": {"summary": "The barriers were compared with published measurements on 249 pairs, whatever face was measured and with a pair's two barriers related by its measured gap, and were 0.45 eV off for electrons and 0.53 for holes (root mean square), with the largest misses on wide gaps. Their differences between two substrates under one metal beat predicting none, though for electrons only narrowly without the gaps of over 5 eV, but those between two metals on one substrate didn't: they were 0.44 eV off against 0.38, though 70% of those measured at 0.2 eV or more had the right sign. The works were compared with those of 62 pairs, mostly from liquid drops on ceramics or glass and then raised by 28% (the median by which the solid metals' calculated surface energies exceed their liquids' measured surface tensions), and were 0.76 J/m² too high on average, most of all on nitrides, SiC and diamond, and their differences were worse than predicting none (1.04 against 0.54 J/m²). The dipole is unchecked. Where two metals' barriers were calculated to differ by 0.65 eV or more, the measured difference was typically a third of that, so a ranking of metals is the calculation's, and may not hold in real contacts. The 25 electron barriers that were calculated at 0.6 eV or less, with 1.5 eV or more for holes, were 0.5 eV too low on average. About a fifth of the library was added after this comparison: most of its magnets, ordered alloys and semimetals, every crystal of over 24 atoms, and those with Pr, Nd or a noble gas. Eleven electron barriers with those metals, seven of them Cr's, were then 0.77 eV off, or 0.43 without Cr on BN, which was 2.2 eV too low. Three more were stopped unfinished.", "properties": {"electron barrier": {"bar": "missed, with an error in a change of substrate of 0.63 eV, against a bar of 0.40 and 1.31 for predicting no change", "least_change_taken_as_resolved": "0.65 eV"}, "hole barrier": {"bar": "missed, with an error in a change of substrate of 0.80 eV, against a bar of 0.40 and 1.71 for predicting no change", "least_change_taken_as_resolved": "0.8 eV"}}, "failed": {"a barrier's change between two metals on one substrate": "an error of 0.44 eV, against a bar of 0.40 and 0.38 for predicting no change", "work of separation": "an error in a change of 1.04 J/m², against a bar of 0.45 and 0.54 for predicting no change"}}, "known_limit": "Against measurements of liquid metals on crystals with a gap, this method's works of separation did worse than predicting no change. They are those of ideal, clean faces, and can be many times the measured ones, above all on diamond, SiC and nitrides.", "warnings": ["Nothing tests how far the two crystals would react in time, or whether this interface could be grown. Other faces, endings or oxygen contents can give very different values."], "substrate": {"formula": "BN", "space_group": "P6_3/mmc", "lattice_lengths_A": [2.502, 2.502, 6.471], "face": "(0001)", "cells_in_the_ending": 1, "outer_planes_before_relaxing": "BN, BN at 3.2 Å", "on_the_relaxed_bare_face": "each element's outermost atom lies at a depth of 0.0 Å for B and 0.0 Å for N", "hse06_gap_eV": 5.52, "r2scan_rvv10_gap_without_spin_orbit_coupling_eV": 4.72, "spin_orbit_coupling_included": false, "bare_ionisation_energy_eV": 6.58, "bare_electron_affinity_eV": 1.07}, "film": {"formula": "MgAu", "space_group": "Pm-3m", "lattice_lengths_A": [3.253, 3.253, 3.253], "face": "(111)", "cells_in_the_ending": 1, "outer_planes_before_relaxing": "Au, Mg at 0.9 Å, Au at 1.9 Å, Mg at 2.8 Å", "on_the_relaxed_bare_face": "each element's outermost atom lies at a depth of 0.0 Å for Au and 0.5 Å for Mg", "note": "The lattice lengths are the unstrained crystal's, and the bare levels the strained film's.", "bare_work_function_eV": 4.4}, "fit": "4 cells of MgAu(111) on 13 of BN(0001), with [1-10] along [7-5-20], in 70.5 Å² and 212 atoms; the film is strained by −1.9% and −1.9% in the plane and +1.6% along its normal", "values": {"electron_barrier_eV": 2.62, "hole_barrier_eV": 2.9, "work_of_separation_J_per_m2": 0.42, "shortest_distance_across_A": 3.14, "interface_dipole_eV": 0.72}, "standard_errors": {}, "definitions": {"electron_barrier_eV": "The substrate's conduction edge less the Fermi level.", "hole_barrier_eV": "The Fermi level less the substrate's valence edge.", "work_of_separation_J_per_m2": "The energy to part the interface into two relaxed slabs, with the film still strained.", "shortest_distance_across_A": "The shortest distance between an atom of the substrate and one of the film.", "interface_dipole_eV": "How far joining raises the film's levels against the substrate's, from where a common vacuum level puts them."}, "search": ["the learned potential PET-MAD, with D3's dispersion, relaxed 32 placings of 2 pairs of endings, and has a work of separation of 0.44 J/m² for this one", "BN ends, before relaxing and in one cell of its face, in BN, BN at 3.2 Å", "MgAu ends, before relaxing and in one cell of its face, in Au, Mg at 0.9 Å, Au at 1.9 Å, Mg at 2.8 Å"], "other_endings": ["in the same DFT with MgAu ending in Mg, Au at 0.9 Å, Mg at 1.9 Å, Au at 2.8 Å, which ranks 0.10 J/m² behind: electron barrier 1.59 eV, hole barrier 3.93 eV, dipole +0.81 eV and work of separation 0.32 J/m², with a bare work function of 3.47 eV for MgAu and Mg–N nearest across (its joined cell's furthest atom, of Mg, moved 0.13 Å)"], "bonding": "shortest distance across 3.14 Å (Au–B, the film's atom first); contacts within 1.17 times their covalent radii and 0.7 Å of both atoms' shortest: none", "structure": {"cell_A": [[-2.502, 8.668, 0.0], [-6.256, -6.501, 0.0], [0.0, 0.0, 44.8]], "symbols": "B N B N B N B N B N B N B N B N B N B N B N B N B N B N B N B N B N B N B N B N B N B N B N B N B N B N B N B N B N B N B N B N B N B N B N B N B N B N B N B N B N B N B N B N B N B N B N B N B N B N B N B N B N B N B N B N B N B N B N B N B N B N B N B N B N B N B N B N B N B N B N B N B N B N B N B N B N B N Mg Au Mg Au Mg Au Mg Au Mg Au Mg Au Mg Au Mg Au Mg Au Mg Au Mg Au Mg Au Mg Au Mg Au Mg Au Mg Au Mg Au Mg Au Mg Au Mg Au Mg Au Mg Au Mg Au Mg Au Mg Au Mg Au Mg Au Mg Au", "substrate_atoms": 156, "positions_from_the_learned_potential_A": [[-4.99, -2.89, 6.55], [-3.74, -3.61, 6.55], [-3.76, -3.62, 9.87], [-5.01, -2.9, 9.87], [-5.0, -2.89, 13.24], [-3.75, -3.61, 13.24], [-3.75, -3.61, 16.47], [-5.0, -2.89, 16.47], [-5.0, -2.88, 19.82], [-3.75, -3.61, 19.82], [-3.76, -3.61, 23.11], [-5.01, -2.89, 23.1], [-6.24, -0.72, 6.55], [-4.99, -1.44, 6.55], [-5.01, -1.45, 9.87], [-6.27, -0.73, 9.87], [-6.26, -0.72, 13.24], [-5.0, -1.44, 13.24], [-5.0, -1.44, 16.47], [-6.26, -0.72, 16.47], [-6.25, -0.72, 19.82], [-5.0, -1.44, 19.82], [-5.01, -1.44, 23.11], [-6.26, -0.72, 23.11], [-7.49, 1.44, 6.55], [-6.24, 0.72, 6.55], [-6.27, 0.71, 9.87], [-7.52, 1.44, 9.87], [-7.51, 1.44, 13.24], [-6.26, 0.72, 13.24], [-6.26, 0.72, 16.47], [-7.51, 1.44, 16.47], [-7.5, 1.45, 19.83], [-6.25, 0.73, 19.82], [-6.26, 0.73, 23.13], [-7.51, 1.45, 23.14], [-3.74, -0.72, 6.55], [-2.49, -1.44, 6.55], [-2.51, -1.45, 9.87], [-3.76, -0.73, 9.87], [-3.75, -0.72, 13.24], [-2.5, -1.44, 13.24], [-2.5, -1.44, 16.47], [-3.75, -0.72, 16.47], [-3.75, -0.72, 19.82], [-2.5, -1.44, 19.82], [-2.51, -1.44, 23.11], [-3.76, -0.72, 23.11], [-4.99, 1.44, 6.55], [-3.74, 0.72, 6.55], [-3.76, 0.71, 9.87], [-5.01, 1.44, 9.87], [-5.0, 1.44, 13.24], [-3.75, 0.72, 13.24], [-3.75, 0.72, 16.47], [-5.0, 1.44, 16.47], [-5.0, 1.45, 19.83], [-3.75, 0.73, 19.82], [-3.76, 0.73, 23.11], [-5.01, 1.45, 23.11], [-6.24, 3.61, 6.55], [-4.99, 2.89, 6.55], [-5.01, 2.88, 9.87], [-6.27, 3.6, 9.87], [-6.26, 3.61, 13.24], [-5.0, 2.89, 13.24], [-5.0, 2.89, 16.47], [-6.26, 3.61, 16.47], [-6.25, 3.62, 19.82], [-5.0, 2.9, 19.82], [-5.01, 2.89, 23.11], [-6.26, 3.61, 23.1], [-2.49, 1.44, 6.55], [-1.23, 0.72, 6.55], [-1.26, 0.71, 9.87], [-2.51, 1.44, 9.87], [-2.5, 1.44, 13.24], [-1.25, 0.72, 13.24], [-1.25, 0.72, 16.47], [-2.5, 1.44, 16.47], [-2.5, 1.45, 19.82], [-1.25, 0.73, 19.82], [-1.25, 0.73, 23.11], [-2.51, 1.45, 23.11], [-3.74, 3.61, 6.55], [-2.49, 2.89, 6.55], [-2.51, 2.88, 9.87], [-3.76, 3.6, 9.87], [-3.75, 3.61, 13.24], [-2.5, 2.89, 13.24], [-2.5, 2.89, 16.47], [-3.75, 3.61, 16.47], [-3.75, 3.62, 19.83], [-2.5, 2.9, 19.82], [-2.51, 2.89, 23.13], [-3.76, 3.62, 23.11], [-4.99, 5.78, 6.55], [-3.74, 5.06, 6.55], [-3.76, 5.05, 9.87], [-5.01, 5.77, 9.87], [-5.0, 5.78, 13.24], [-3.75, 5.06, 13.24], [-3.75, 5.06, 16.47], [-5.0, 5.78, 16.47], [-5.0, 5.78, 19.82], [-3.75, 5.06, 19.83], [-3.76, 5.06, 23.11], [-5.01, 5.78, 23.11], [-6.24, -5.06, 6.55], [-7.49, 2.89, 6.55], [-7.52, 2.88, 9.87], [-6.27, -5.07, 9.87], [-6.26, -5.06, 13.24], [-7.51, 2.89, 13.24], [-7.51, 2.89, 16.47], [-6.26, -5.06, 16.47], [-6.25, -5.05, 19.82], [-7.5, 2.89, 19.82], [-7.51, 2.89, 23.12], [-6.26, -5.05, 23.1], [-1.23, 3.61, 6.55], [-6.24, -3.61, 6.55], [-6.27, -3.62, 9.87], [-1.26, 3.6, 9.87], [-1.25, 3.61, 13.24], [-6.26, -3.61, 13.24], [-6.26, -3.61, 16.47], [-1.25, 3.61, 16.47], [-1.25, 3.62, 19.83], [-6.25, -3.61, 19.82], [-6.26, -3.61, 23.1], [-1.25, 3.62, 23.11], [-2.49, 5.78, 6.55], [-7.49, -1.44, 6.55], [-7.52, -1.45, 9.87], [-2.51, 5.77, 9.87], [-2.5, 5.78, 13.24], [-7.51, -1.44, 13.24], [-7.51, -1.44, 16.47], [-2.5, 5.78, 16.47], [-2.5, 5.78, 19.83], [-7.5, -1.44, 19.82], [-7.51, -1.44, 23.12], [-2.51, 5.78, 23.12], [-1.23, -0.72, 6.55], [-2.49, 7.22, 6.55], [-2.51, 7.21, 9.87], [-1.26, -0.73, 9.87], [-1.25, -0.72, 13.24], [-2.5, 7.22, 13.24], [-2.5, 7.22, 16.47], [-1.25, -0.72, 16.47], [-1.25, -0.72, 19.83], [-2.5, 7.23, 19.82], [-2.51, 7.22, 23.12], [-1.26, -0.72, 23.1], [-3.32, 0.51, 38.25], [-1.44, -1.29, 37.35], [-3.95, -2.02, 36.43], [-3.32, 0.51, 35.41], [-1.44, -1.29, 34.49], [-3.95, -2.02, 33.55], [-3.32, 0.51, 32.59], [-1.44, -1.29, 31.63], [-3.95, -2.01, 30.66], [-3.32, 0.52, 29.74], [-1.44, -1.29, 28.83], [-3.95, -2.01, 27.74], [-3.33, 0.52, 26.84], [-1.44, -1.28, 26.19], [-4.57, 4.85, 38.25], [-2.69, 3.04, 37.35], [-5.2, 2.32, 36.43], [-4.57, 4.84, 35.41], [-2.69, 3.04, 34.49], [-5.2, 2.32, 33.55], [-4.57, 4.85, 32.59], [-2.7, 3.04, 31.63], [-5.2, 2.32, 30.66], [-4.57, 4.85, 29.75], [-2.69, 3.05, 28.83], [-5.2, 2.32, 27.74], [-4.57, 4.86, 26.86], [-2.71, 3.05, 26.18], [-6.45, -2.74, 38.25], [-4.57, -4.54, 37.35], [-0.82, 1.23, 36.43], [-6.45, -2.74, 35.41], [-4.57, -4.55, 34.49], [-0.82, 1.23, 33.55], [-6.45, -2.74, 32.59], [-4.57, -4.54, 31.63], [-0.82, 1.24, 30.66], [-6.45, -2.74, 29.75], [-4.57, -4.54, 28.84], [-0.82, 1.23, 27.74], [-6.45, -2.75, 26.86], [-4.56, -4.54, 26.2], [-7.7, 1.59, 38.25], [-5.82, -0.21, 37.35], [-2.07, 5.57, 36.43], [-7.7, 1.59, 35.41], [-5.82, -0.21, 34.49], [-2.07, 5.57, 33.55], [-7.7, 1.6, 32.59], [-5.82, -0.21, 31.63], [-2.07, 5.57, 30.66], [-7.7, 1.6, 29.74], [-5.82, -0.21, 28.83], [-2.07, 5.58, 27.74], [-7.69, 1.6, 26.83], [-5.83, -0.23, 26.19]], "relaxed_positions_A": [[-4.99, -2.89, 6.55], [-3.74, -3.61, 6.55], [-3.76, -3.62, 9.87], [-5.01, -2.9, 9.87], [-5.0, -2.89, 13.24], [-3.75, -3.61, 13.24], [-3.75, -3.61, 16.47], [-5.0, -2.89, 16.47], [-5.0, -2.88, 19.79], [-3.75, -3.61, 19.79], [-3.76, -3.6, 23.09], [-5.01, -2.88, 23.07], [-6.24, -0.72, 6.55], [-4.99, -1.44, 6.55], [-5.01, -1.45, 9.87], [-6.27, -0.73, 9.87], [-6.26, -0.72, 13.24], [-5.0, -1.44, 13.24], [-5.0, -1.44, 16.47], [-6.26, -0.72, 16.47], [-6.26, -0.72, 19.79], [-5.0, -1.44, 19.79], [-5.01, -1.44, 23.08], [-6.26, -0.72, 23.09], [-7.49, 1.44, 6.55], [-6.24, 0.72, 6.55], [-6.27, 0.71, 9.87], [-7.52, 1.44, 9.87], [-7.51, 1.44, 13.24], [-6.26, 0.72, 13.24], [-6.26, 0.72, 16.47], [-7.51, 1.44, 16.47], [-7.51, 1.45, 19.79], [-6.25, 0.73, 19.79], [-6.26, 0.73, 23.1], [-7.51, 1.45, 23.11], [-3.74, -0.72, 6.55], [-2.49, -1.44, 6.55], [-2.51, -1.45, 9.87], [-3.76, -0.73, 9.87], [-3.75, -0.72, 13.24], [-2.5, -1.44, 13.24], [-2.5, -1.44, 16.47], [-3.75, -0.72, 16.47], [-3.75, -0.72, 19.79], [-2.5, -1.44, 19.79], [-2.51, -1.44, 23.09], [-3.76, -0.72, 23.08], [-4.99, 1.44, 6.55], [-3.74, 0.72, 6.55], [-3.76, 0.71, 9.87], [-5.01, 1.44, 9.87], [-5.0, 1.44, 13.24], [-3.75, 0.72, 13.24], [-3.75, 0.72, 16.47], [-5.0, 1.44, 16.47], [-5.0, 1.45, 19.79], [-3.75, 0.73, 19.79], [-3.76, 0.73, 23.08], [-5.01, 1.45, 23.08], [-6.24, 3.61, 6.55], [-4.99, 2.89, 6.55], [-5.01, 2.88, 9.87], [-6.27, 3.6, 9.87], [-6.26, 3.61, 13.24], [-5.0, 2.89, 13.24], [-5.0, 2.89, 16.47], [-6.26, 3.61, 16.47], [-6.26, 3.62, 19.79], [-5.0, 2.89, 19.79], [-5.01, 2.9, 23.08], [-6.26, 3.62, 23.08], [-2.49, 1.44, 6.55], [-1.23, 0.72, 6.55], [-1.26, 0.71, 9.87], [-2.51, 1.44, 9.87], [-2.5, 1.44, 13.24], [-1.25, 0.72, 13.24], [-1.25, 0.72, 16.47], [-2.5, 1.44, 16.47], [-2.5, 1.45, 19.79], [-1.25, 0.73, 19.79], [-1.25, 0.73, 23.08], [-2.51, 1.45, 23.08], [-3.74, 3.61, 6.55], [-2.49, 2.89, 6.55], [-2.51, 2.88, 9.87], [-3.76, 3.6, 9.87], [-3.75, 3.61, 13.24], [-2.5, 2.89, 13.24], [-2.5, 2.89, 16.47], [-3.75, 3.61, 16.47], [-3.75, 3.62, 19.79], [-2.5, 2.89, 19.79], [-2.51, 2.9, 23.09], [-3.76, 3.62, 23.08], [-4.99, 5.78, 6.55], [-3.74, 5.06, 6.55], [-3.76, 5.05, 9.87], [-5.01, 5.77, 9.87], [-5.0, 5.78, 13.24], [-3.75, 5.06, 13.24], [-3.75, 5.06, 16.47], [-5.0, 5.78, 16.47], [-5.0, 5.78, 19.79], [-3.75, 5.06, 19.79], [-3.76, 5.06, 23.08], [-5.01, 5.78, 23.09], [-6.24, -5.06, 6.55], [-7.49, 2.89, 6.55], [-7.52, 2.88, 9.87], [-6.27, -5.07, 9.87], [-6.26, -5.06, 13.24], [-7.51, 2.89, 13.24], [-7.51, 2.89, 16.47], [-6.26, -5.06, 16.47], [-6.26, -5.05, 19.79], [-7.51, 2.89, 19.79], [-7.51, 2.9, 23.09], [-6.26, -5.05, 23.08], [-1.23, 3.61, 6.55], [-6.24, -3.61, 6.55], [-6.27, -3.62, 9.87], [-1.26, 3.6, 9.87], [-1.25, 3.61, 13.24], [-6.26, -3.61, 13.24], [-6.26, -3.61, 16.47], [-1.25, 3.61, 16.47], [-1.25, 3.62, 19.79], [-6.25, -3.61, 19.79], [-6.26, -3.61, 23.08], [-1.25, 3.62, 23.08], [-2.49, 5.78, 6.55], [-7.49, -1.44, 6.55], [-7.52, -1.45, 9.87], [-2.51, 5.77, 9.87], [-2.5, 5.78, 13.24], [-7.51, -1.44, 13.24], [-7.51, -1.44, 16.47], [-2.5, 5.78, 16.47], [-2.5, 5.78, 19.79], [-7.51, -1.44, 19.79], [-7.51, -1.44, 23.09], [-2.51, 5.79, 23.08], [-1.23, -0.72, 6.55], [-2.49, 7.22, 6.55], [-2.51, 7.21, 9.87], [-1.26, -0.73, 9.87], [-1.25, -0.72, 13.24], [-2.5, 7.22, 13.24], [-2.5, 7.22, 16.47], [-1.25, -0.72, 16.47], [-1.25, -0.72, 19.79], [-2.5, 7.23, 19.79], [-2.51, 7.23, 23.1], [-1.25, -0.72, 23.08], [-3.33, 0.5, 38.27], [-1.45, -1.31, 37.36], [-3.95, -2.03, 36.45], [-3.33, 0.5, 35.43], [-1.45, -1.31, 34.51], [-3.95, -2.03, 33.56], [-3.33, 0.5, 32.6], [-1.45, -1.31, 31.65], [-3.94, -2.01, 30.66], [-3.32, 0.53, 29.72], [-1.45, -1.3, 28.86], [-3.96, -2.04, 27.75], [-3.33, 0.51, 26.78], [-1.44, -1.29, 26.22], [-4.58, 4.83, 38.27], [-2.7, 3.02, 37.36], [-5.2, 2.3, 36.45], [-4.58, 4.83, 35.43], [-2.7, 3.02, 34.51], [-5.2, 2.3, 33.56], [-4.58, 4.83, 32.6], [-2.7, 3.03, 31.65], [-5.2, 2.33, 30.66], [-4.57, 4.87, 29.72], [-2.7, 3.04, 28.86], [-5.21, 2.3, 27.75], [-4.58, 4.85, 26.79], [-2.71, 3.04, 26.23], [-6.46, -2.75, 38.27], [-4.58, -4.56, 37.36], [-0.82, 1.22, 36.45], [-6.46, -2.75, 35.43], [-4.58, -4.56, 34.51], [-0.82, 1.22, 33.56], [-6.45, -2.75, 32.6], [-4.58, -4.56, 31.65], [-0.82, 1.24, 30.66], [-6.44, -2.71, 29.72], [-4.57, -4.54, 28.86], [-0.82, 1.21, 27.75], [-6.46, -2.75, 26.79], [-4.57, -4.55, 26.22], [-7.71, 1.58, 38.27], [-5.83, -0.23, 37.36], [-2.08, 5.55, 36.45], [-7.71, 1.58, 35.43], [-5.83, -0.23, 34.51], [-2.08, 5.55, 33.56], [-7.7, 1.58, 32.6], [-5.83, -0.22, 31.65], [-2.07, 5.58, 30.66], [-7.7, 1.62, 29.71], [-5.82, -0.21, 28.86], [-2.08, 5.55, 27.75], [-7.69, 1.59, 26.76], [-5.82, -0.23, 26.22]], "largest_force_eV_per_A": 0.012}, "run_times": ["structure search with the learned potential PET-MAD and D3 (212 atoms): 1,366 s on 16 vCPUs (AMD EPYC).", "r²SCAN+rVV10 potentials and edges of a bulk crystal in our DFT code (4 atoms): 3 s on 16 vCPUs (AMD EPYC).", "HSE06 band edges of a bulk crystal in our DFT code (4 atoms): 4 s on 16 vCPUs (AMD EPYC).", "r²SCAN+rVV10 relaxation of a slab in our DFT code, 5 runs (56 to 212 atoms): 45 to 395 s each on 16 vCPUs (AMD EPYC).", "r²SCAN+rVV10 single point of a slab in our DFT code, 5 runs (56 to 212 atoms): 67 to 398 s each on 16 vCPUs (AMD EPYC)."]}